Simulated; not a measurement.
{"material": "I4/mmm Li₂CN₂(213) on F-43m GaN(110)", "family": "junctions of semiconductors and insulators", "design": {"substrate": "GaN F-43m", "film": "Li2CN2", "fit": 1}, "method": "One abrupt interface between two stoichiometric slabs in vacuum, at 0 K, with the film strained to the substrate. Indices are on the axes of each space group's standard setting. Each crystal was relaxed beforehand in r²SCAN+rVV10 in VASP. The learned potential PET-MAD ranked its faces and endings, and with D3 chose the arrangement, and but for magnetic metals and some other magnets set the film's thinning and inner displacements and each slab's far face, which DFT holds as they are. r²SCAN+rVV10 in our DFT code (PAW, 480 eV, dipole correction) relaxed up to 6 Å on each side of the interface, and the same atoms of each slab alone, for up to three pairs of endings. The values are those of the pair with the highest work of separation less the cost of its two cuts, which is the potential's less what the bare slabs gain in DFT. Band edges are those of the unstrained bulk crystals in HSE06, plus any spin–orbit shift from r²SCAN in VASP, lined up by the atoms' potentials in each slab's middle, and followed to the interface along any field there.", "check_against_measurements": {"summary": "The valence offsets were compared with published measurements on 103 pairs, whatever face was measured, and the conduction offsets on 40, many of them derived from measured gaps. They were 0.91 and 0.93 eV off (root mean square). Half of the valence offsets were within 0.38 eV, but 19 missed by over 1 eV, and the worst by 3.9 eV. Sorted afterwards, those with a face that is said to be made neutral by a partly filled plane, or with a warning of a field, did no better than predicting no change, and those with a gap of over 6 eV were about 1.2 eV off. The work and the dipole are unchecked. About a fifth of the library was added after this comparison: most of its magnets, ordered alloys and semimetals, every crystal of over 24 atoms, and those with Pr, Nd or a noble gas.", "properties": {"valence offset": {"bar": "missed, with a mean error in a change of 0.92 eV, against a bar of 0.35 and 1.76 for predicting no change", "least_change_taken_as_resolved": "0.95 eV"}, "conduction offset": {"bar": "missed, with a mean error in a change of 0.70 eV, against a bar of 0.35 and 1.42 for predicting no change", "least_change_taken_as_resolved": "0.95 eV"}}}, "known_limit": "Our DFT code often warns that a k-mesh, which is shifted off Γ, lacks the crystal's symmetry. For 107 bulk crystals with that warning, the HSE06 gaps were within 0.1 eV of VASP's. Its effect on the slabs is untested.", "warnings": ["Nothing tests how far the two crystals would react in time, or whether this interface could be grown. Other faces, endings or oxygen contents can give very different values."], "caution": "Some of these results are doubtful; see the notes after them.", "substrate": {"formula": "GaN", "space_group": "F-43m", "lattice_lengths_A": [4.497, 4.497, 4.497], "face": "(110)", "cells_in_the_ending": 1, "outer_planes_before_relaxing": "GaN, GaN at 1.6 Å", "on_the_relaxed_bare_face": "each element's outermost atom lies at a depth of 0.0 Å for N and 0.2 Å for Ga", "hse06_gap_eV": 3.0, "r2scan_rvv10_gap_without_spin_orbit_coupling_eV": 2.14, "spin_orbit_coupling_included": true, "bare_ionisation_energy_eV": 6.66, "bare_electron_affinity_eV": 3.66}, "film": {"formula": "Li2CN2", "space_group": "I4/mmm", "lattice_lengths_A": [3.635, 3.635, 8.727], "face": "(213)", "cells_in_the_ending": 1, "outer_planes_before_relaxing": "LiN, C at 0.6 Å, LiN at 1.1 Å, LiN at 1.5 Å", "on_the_relaxed_bare_face": "each element's outermost atom lies at a depth of 0.0 Å for N, 0.1 Å for Li and 0.4 Å for C", "note": "The lattice lengths are the unstrained crystal's, and the bare levels the strained film's.", "hse06_gap_eV": 4.92, "r2scan_rvv10_gap_without_spin_orbit_coupling_eV": 3.94, "spin_orbit_coupling_included": false, "bare_ionisation_energy_eV": 5.98, "bare_electron_affinity_eV": 1.07}, "fit": "2 cells of Li₂CN₂(213) on 6 of GaN(110), with [3-3-1] along [001], in 85.8 Å² and 274 atoms; the film is strained by +4.2% and +1.3% in the plane and −2.9% along its normal", "values": {"valence_offset_eV": -0.31, "conduction_offset_eV": 1.6, "work_of_separation_J_per_m2": 0.85, "shortest_distance_across_A": 1.97, "interface_dipole_eV": -0.99, "alignment": "straddling (type I), with the lower conduction edge in GaN and the higher valence edge in GaN"}, "standard_errors": {}, "definitions": {"valence_offset_eV": "The film's valence edge less the substrate's.", "conduction_offset_eV": "The film's conduction edge less the substrate's.", "work_of_separation_J_per_m2": "The energy to part the interface into two relaxed slabs, with the film still strained.", "shortest_distance_across_A": "The shortest distance between an atom of the substrate and one of the film.", "interface_dipole_eV": "How far joining raises the film's levels against the substrate's, from where a common vacuum level puts them."}, "search": ["the learned potential PET-MAD, with D3's dispersion, relaxed 32 placings, and has a work of separation of 0.87 J/m² for this one", "GaN ends, before relaxing and in one cell of its face, in GaN, GaN at 1.6 Å", "Li₂CN₂ ends, before relaxing and in one cell of its face, in LiN, C at 0.6 Å, LiN at 1.1 Å, LiN at 1.5 Å"], "other_endings": [], "bonding": "shortest distance across 1.97 Å (N–Ga, the film's atom first); contacts within 1.17 times their covalent radii and 0.7 Å of both atoms' shortest: N–Ga 3.5 per nm² at 1.97–2.11 Å, Li–N 4.7 per nm² at 1.97–2.28 Å, Li–Ga 3.5 per nm² at 2.43–2.59 Å", "structure": {"cell_A": [[0.0, 8.993, 0.0], [-9.539, -4.497, 0.0], [0.0, 0.0, 50.4]], "symbols": "Ga N Ga N Ga N Ga N Ga N Ga N Ga N Ga N Ga N Ga N Ga N Ga N Ga N Ga N Ga N Ga N Ga N Ga N Ga N Ga N Ga N Ga N Ga N Ga N Ga N Ga N Ga N Ga N Ga N Ga N Ga N Ga N Ga N Ga N Ga N Ga N Ga N Ga N Ga N Ga N Ga N Ga N Ga N Ga N Ga N Ga N Ga N Ga N Ga N Ga N Ga N Ga N Ga N Ga N Ga N Ga N Ga N Ga N Ga N Ga N Ga N Ga N Ga N Ga N Ga N Ga N Ga N Ga N Ga N Ga N Ga N Ga N N Li C Li N N Li C Li N N Li C Li N N Li C Li N N Li C Li N N Li C Li N N Li C Li N N Li C Li N N Li C Li N N Li C Li N N Li C Li N N Li C Li N N Li C Li N N Li C Li N N Li C Li N N Li C Li N N Li C Li N N Li C Li N N Li C Li N N Li C Li N N Li C Li N N Li C Li N N Li C Li N N Li C Li N N Li C Li N N Li C Li N", "substrate_atoms": 144, "positions_from_the_learned_potential_A": [[-4.77, 2.47, 7.42], [-3.18, 3.36, 7.19], [-6.36, 0.02, 8.75], [-4.77, 1.12, 8.79], [-4.77, 2.26, 10.4], [-6.36, 3.38, 10.38], [-6.36, -0.0, 11.97], [-4.77, 1.12, 11.97], [-4.77, 2.25, 13.56], [-6.36, 3.37, 13.56], [-3.18, 0.0, 15.15], [-4.77, 1.12, 15.15], [-4.77, 2.25, 16.74], [-3.18, 3.37, 16.74], [-6.36, -0.0, 18.33], [-4.77, 1.12, 18.33], [-4.78, 2.25, 19.92], [-6.36, 3.37, 19.92], [-6.37, 0.01, 21.49], [-4.78, 1.14, 21.52], [-4.77, 2.29, 23.12], [-6.37, 3.36, 23.13], [-6.37, 0.23, 24.46], [-4.75, 1.11, 24.74], [-4.77, -2.03, 7.42], [-3.18, -1.13, 7.19], [-6.36, 4.51, 8.75], [-4.77, 5.61, 8.79], [-4.77, -2.24, 10.4], [-6.36, -1.11, 10.38], [-6.36, 4.5, 11.97], [-4.77, 5.62, 11.97], [-4.77, -2.25, 13.56], [-6.36, -1.12, 13.56], [-3.18, 4.5, 15.15], [-4.77, 5.62, 15.15], [-4.77, -2.25, 16.74], [-3.18, -1.12, 16.74], [-6.36, 4.5, 18.33], [-4.77, 5.62, 18.33], [-4.78, 6.74, 19.92], [-6.36, -1.12, 19.92], [-6.35, 4.49, 21.52], [-4.77, 5.62, 21.5], [-4.78, 6.73, 23.13], [-6.37, -1.12, 23.11], [-6.35, 4.58, 24.68], [-4.74, 5.62, 24.64], [-1.59, 2.47, 7.42], [-9.54, -1.13, 7.19], [-3.18, 0.02, 8.75], [-1.59, 1.12, 8.79], [-1.59, 2.26, 10.4], [-3.18, 3.38, 10.38], [-3.18, -0.0, 11.97], [-1.59, 1.12, 11.97], [-1.59, 2.25, 13.56], [-3.18, 3.37, 13.56], [-0.0, 0.0, 15.15], [-1.59, 1.12, 15.15], [-1.59, 2.25, 16.74], [-0.0, 3.37, 16.74], [-3.18, -0.0, 18.33], [-1.59, 1.12, 18.33], [-1.59, 2.24, 19.91], [-3.18, 3.37, 19.91], [-3.2, 0.01, 21.43], [-1.6, 1.11, 21.49], [-1.62, 2.21, 23.11], [-3.17, 3.37, 23.08], [-3.19, 0.16, 24.35], [-1.66, 1.12, 24.7], [-1.59, 6.96, 7.42], [-9.54, 3.36, 7.19], [-3.18, 4.51, 8.75], [-1.59, 5.61, 8.79], [-1.59, 6.75, 10.4], [-3.18, -1.11, 10.38], [-3.18, 4.5, 11.97], [-1.59, 5.62, 11.97], [-1.59, 6.74, 13.56], [-3.18, -1.12, 13.56], [-0.0, 4.5, 15.15], [-1.59, 5.62, 15.15], [-1.59, 6.74, 16.74], [-0.0, 7.87, 16.74], [-3.18, 4.5, 18.33], [-1.59, 5.62, 18.33], [-1.58, 6.76, 19.89], [-3.19, -1.14, 19.89], [-3.18, 4.5, 21.49], [-1.58, 5.63, 21.46], [-1.56, 6.81, 23.02], [-3.2, -1.14, 23.01], [-3.11, 4.67, 24.53], [-1.52, 5.67, 24.51], [-7.95, -2.03, 7.42], [-6.36, -1.13, 7.19], [-9.54, -4.48, 8.75], [-7.95, -3.38, 8.79], [-7.95, -2.24, 10.4], [-9.54, -1.11, 10.38], [0.0, 0.0, 11.97], [-7.95, -3.37, 11.97], [-7.95, -2.25, 13.56], [0.0, 3.37, 13.56], [-6.36, 4.5, 15.15], [-7.95, -3.37, 15.15], [-7.95, -2.25, 16.74], [-6.36, -1.12, 16.74], [0.0, 0.0, 18.33], [-7.95, -3.37, 18.33], [-7.94, -2.26, 19.93], [-9.53, -1.15, 19.89], [-9.52, -4.47, 21.53], [-7.93, -3.37, 21.53], [-7.92, -2.31, 23.19], [-9.54, -1.23, 23.0], [-0.02, 0.19, 24.76], [-7.93, -3.34, 24.82], [-7.95, 2.47, 7.42], [-6.36, 3.36, 7.19], [-9.54, 0.02, 8.75], [-7.95, 1.12, 8.79], [-7.95, 2.26, 10.4], [-9.54, 3.38, 10.38], [0.0, 4.5, 11.97], [-7.95, 1.12, 11.97], [-7.95, 2.25, 13.56], [0.0, 7.87, 13.56], [-6.36, -0.0, 15.15], [-7.95, 1.12, 15.15], [-7.95, 2.25, 16.74], [-6.36, 3.37, 16.74], [0.0, 4.5, 18.33], [-7.95, 1.12, 18.33], [-7.95, 2.25, 19.92], [-9.54, 3.38, 19.93], [-0.0, 4.49, 21.43], [-7.96, 1.13, 21.53], [-7.98, 2.29, 23.14], [-9.53, 3.44, 23.17], [-0.03, 4.6, 24.28], [-8.03, 1.06, 24.72], [-8.32, -2.71, 43.21], [-6.46, 5.74, 43.15], [-9.33, -3.25, 42.82], [-7.49, -1.16, 42.48], [-5.58, -1.57, 42.4], [-5.78, 4.27, 41.96], [-3.95, 3.73, 41.67], [-6.73, 3.66, 41.5], [-4.88, 5.96, 41.18], [-7.68, 3.05, 41.01], [-7.93, -0.13, 40.76], [-5.92, -0.75, 40.54], [-8.85, -0.74, 40.21], [-6.98, 1.5, 39.85], [-0.23, 3.15, 39.67], [-5.28, -2.3, 39.28], [-8.09, 3.8, 39.13], [-6.21, -2.92, 38.77], [-9.12, -2.94, 38.47], [-7.14, 5.46, 38.26], [-2.68, 4.41, 37.96], [-0.7, 3.82, 37.75], [-3.62, 3.82, 37.42], [-6.53, 3.82, 37.09], [-4.56, 3.23, 36.88], [-0.09, 2.18, 36.58], [-7.65, -2.92, 36.37], [-5.8, -0.66, 36.04], [-8.71, -0.66, 35.71], [-6.74, -1.25, 35.5], [-7.04, 4.44, 35.2], [-5.06, 3.84, 34.99], [-7.98, 3.85, 34.67], [-6.12, 6.1, 34.34], [-4.15, 5.51, 34.13], [-9.22, -0.04, 33.83], [-7.24, -0.64, 33.62], [-0.62, 3.86, 33.29], [-3.53, 3.87, 32.96], [-6.33, 1.02, 32.75], [-6.63, -2.28, 32.45], [-4.66, 6.12, 32.24], [-7.57, -2.87, 31.91], [-5.71, -0.62, 31.58], [-8.51, -3.46, 31.37], [-4.02, 4.54, 31.05], [-6.8, 1.67, 30.86], [-4.95, 3.93, 30.52], [-7.87, 3.92, 30.18], [-5.88, 3.33, 29.99], [-6.14, 0.01, 29.77], [-8.94, -2.74, 29.46], [-7.06, -0.56, 29.21], [-0.39, 3.98, 28.94], [-8.0, -1.11, 28.62], [-8.33, 4.72, 28.29], [-6.28, 4.43, 28.28], [-4.33, 6.68, 28.08], [-7.33, -2.57, 27.22], [-5.42, 6.18, 27.93], [-5.96, 3.62, 26.36], [-8.24, 0.32, 27.15], [-1.81, 4.34, 26.81], [-4.59, 5.08, 26.53], [-6.9, 1.64, 27.42], [-3.55, -0.46, 43.21], [-1.69, 7.99, 43.15], [-4.56, -1.0, 42.82], [-2.72, 1.09, 42.48], [-0.81, 0.68, 42.4], [-1.01, 6.52, 41.96], [-8.72, 1.49, 41.67], [-1.96, 5.91, 41.5], [-0.11, 8.21, 41.18], [-2.92, 5.3, 41.01], [-3.16, 2.12, 40.76], [-1.15, 1.49, 40.54], [-4.08, 1.51, 40.21], [-2.21, 3.75, 39.85], [-5.0, 0.9, 39.67], [-0.51, -0.06, 39.28], [-3.32, 6.05, 39.13], [-1.44, -0.67, 38.77], [-4.35, -0.69, 38.47], [-2.37, 7.71, 38.26], [-7.45, 2.16, 37.96], [-5.47, 1.57, 37.75], [-8.39, 1.57, 37.42], [-1.76, 6.07, 37.09], [-9.32, 0.98, 36.88], [-4.86, -0.07, 36.58], [-2.88, -0.67, 36.37], [-1.03, 1.59, 36.04], [-3.94, 1.59, 35.71], [-1.97, 1.0, 35.5], [-2.27, 6.69, 35.2], [-0.3, 6.09, 34.99], [-3.21, 6.1, 34.67], [-1.35, 8.35, 34.34], [-8.92, 3.26, 34.13], [-4.45, 2.2, 33.83], [-2.48, 1.61, 33.62], [-5.39, 1.62, 33.29], [-8.3, 1.62, 32.96], [-1.56, 3.27, 32.75], [-1.86, -0.03, 32.45], [-9.43, 3.87, 32.24], [-2.8, -0.62, 31.91], [-0.94, 1.63, 31.58], [-3.74, -1.21, 31.37], [-8.76, 2.31, 31.07], [-2.07, 3.92, 30.86], [-0.16, 6.18, 30.59], [-3.07, 6.22, 30.19], [-1.1, 5.57, 30.1], [-1.47, 2.34, 29.62], [-4.11, -0.39, 29.47], [-2.42, 1.84, 29.0], [-5.41, 1.66, 28.8], [-3.35, 1.32, 28.39], [-3.21, 7.18, 28.26], [-1.41, 6.38, 28.23], [-9.08, 4.22, 27.48], [-2.36, -0.2, 27.36], [-0.33, 8.23, 26.65], [-0.73, 4.8, 27.15], [-3.98, 2.24, 26.38], [-6.48, 2.6, 26.84], [-0.27, 6.44, 25.85], [-2.89, 3.92, 26.41]], "relaxed_positions_A": [[-4.77, 2.47, 7.42], [-3.18, 3.36, 7.19], [-6.36, 0.02, 8.75], [-4.77, 1.12, 8.79], [-4.77, 2.26, 10.4], [-6.36, 3.38, 10.38], [-6.36, 0.0, 11.97], [-4.77, 1.12, 11.97], [-4.77, 2.25, 13.56], [-6.36, 3.37, 13.56], [-3.18, 0.0, 15.15], [-4.77, 1.12, 15.15], [-4.77, 2.25, 16.74], [-3.18, 3.37, 16.74], [-6.36, 0.0, 18.33], [-4.77, 1.12, 18.33], [-4.78, 2.25, 19.92], [-6.36, 3.37, 19.92], [-6.37, 0.01, 21.5], [-4.78, 1.14, 21.52], [-4.77, 2.3, 23.13], [-6.38, 3.36, 23.14], [-6.37, 0.24, 24.48], [-4.75, 1.11, 24.74], [-4.77, -2.03, 7.42], [-3.18, -1.13, 7.19], [-6.36, 4.51, 8.75], [-4.77, 5.61, 8.79], [-4.77, -2.24, 10.4], [-6.36, -1.11, 10.38], [-6.36, 4.5, 11.97], [-4.77, 5.62, 11.97], [-4.77, -2.25, 13.56], [-6.36, -1.12, 13.56], [-3.18, 4.5, 15.15], [-4.77, 5.62, 15.15], [-4.77, -2.25, 16.74], [-3.18, -1.12, 16.74], [-6.36, 4.5, 18.33], [-4.77, 5.62, 18.33], [-4.78, 6.74, 19.92], [-6.36, -1.12, 19.92], [-6.36, 4.49, 21.52], [-4.78, 5.62, 21.5], [-4.79, 6.73, 23.13], [-6.37, -1.12, 23.12], [-6.35, 4.59, 24.69], [-4.75, 5.62, 24.64], [-1.59, 2.47, 7.42], [-9.54, -1.13, 7.19], [-3.18, 0.02, 8.75], [-1.59, 1.12, 8.79], [-1.59, 2.26, 10.4], [-3.18, 3.38, 10.38], [-3.18, 0.0, 11.97], [-1.59, 1.12, 11.97], [-1.59, 2.25, 13.56], [-3.18, 3.37, 13.56], [0.0, 0.0, 15.15], [-1.59, 1.12, 15.15], [-1.59, 2.25, 16.74], [0.0, 3.37, 16.74], [-3.18, 0.0, 18.33], [-1.59, 1.12, 18.33], [-1.59, 2.24, 19.92], [-3.18, 3.37, 19.91], [-3.2, 0.02, 21.44], [-1.6, 1.11, 21.49], [-1.62, 2.21, 23.12], [-3.17, 3.37, 23.09], [-3.19, 0.17, 24.36], [-1.66, 1.13, 24.72], [-1.59, 6.96, 7.42], [-9.54, 3.36, 7.19], [-3.18, 4.51, 8.75], [-1.59, 5.61, 8.79], [-1.59, 6.75, 10.4], [-3.18, -1.11, 10.38], [-3.18, 4.5, 11.97], [-1.59, 5.62, 11.97], [-1.59, 6.74, 13.56], [-3.18, -1.12, 13.56], [0.0, 4.5, 15.15], [-1.59, 5.62, 15.15], [-1.59, 6.74, 16.74], [0.0, 7.87, 16.74], [-3.18, 4.5, 18.33], [-1.59, 5.62, 18.33], [-1.59, 6.76, 19.9], [-3.19, -1.13, 19.89], [-3.18, 4.51, 21.49], [-1.58, 5.62, 21.46], [-1.57, 6.81, 23.02], [-3.2, -1.14, 23.01], [-3.12, 4.68, 24.53], [-1.52, 5.68, 24.52], [-7.95, -2.03, 7.42], [-6.36, -1.13, 7.19], [-9.54, -4.48, 8.75], [-7.95, -3.38, 8.79], [-7.95, -2.24, 10.4], [-9.54, -1.11, 10.38], [0.0, 0.0, 11.97], [-7.95, -3.37, 11.97], [-7.95, -2.25, 13.56], [0.0, 3.37, 13.56], [-6.36, 4.5, 15.15], [-7.95, -3.37, 15.15], [-7.95, -2.25, 16.74], [-6.36, -1.12, 16.74], [0.0, 0.0, 18.33], [-7.95, -3.37, 18.33], [-7.94, -2.26, 19.93], [-9.53, -1.14, 19.89], [-9.53, -4.47, 21.54], [-7.93, -3.37, 21.53], [-7.92, -2.3, 23.2], [-9.54, -1.23, 23.01], [-0.02, 0.19, 24.77], [-7.93, -3.33, 24.83], [-7.95, 2.47, 7.42], [-6.36, 3.36, 7.19], [-9.54, 0.02, 8.75], [-7.95, 1.12, 8.79], [-7.95, 2.26, 10.4], [-9.54, 3.38, 10.38], [0.0, 4.5, 11.97], [-7.95, 1.12, 11.97], [-7.95, 2.25, 13.56], [0.0, 7.87, 13.56], [-6.36, 0.0, 15.15], [-7.95, 1.12, 15.15], [-7.95, 2.25, 16.74], [-6.36, 3.37, 16.74], [0.0, 4.5, 18.33], [-7.95, 1.12, 18.33], [-7.95, 2.25, 19.93], [-9.54, 3.39, 19.93], [-0.0, 4.49, 21.44], [-7.97, 1.13, 21.53], [-7.98, 2.29, 23.15], [-9.53, 3.44, 23.17], [-0.04, 4.6, 24.3], [-8.04, 1.06, 24.73], [-8.32, -2.73, 43.19], [-6.46, 5.72, 43.14], [-9.33, -3.28, 42.81], [-7.5, -1.18, 42.46], [-5.59, -1.59, 42.38], [-5.78, 4.25, 41.94], [-3.95, 3.71, 41.65], [-6.73, 3.64, 41.48], [-4.89, 5.94, 41.17], [-7.69, 3.03, 41.0], [-7.94, -0.15, 40.75], [-5.92, -0.78, 40.53], [-8.86, -0.76, 40.2], [-6.98, 1.48, 39.83], [-0.23, 3.13, 39.65], [-5.29, -2.33, 39.27], [-8.09, 3.77, 39.12], [-6.21, -2.94, 38.76], [-9.12, -2.96, 38.46], [-7.15, 5.44, 38.25], [-2.68, 4.39, 37.95], [-0.71, 3.79, 37.73], [-3.62, 3.8, 37.41], [-6.53, 3.8, 37.08], [-4.56, 3.21, 36.87], [-0.09, 2.15, 36.57], [-7.66, -2.94, 36.36], [-5.8, -0.68, 36.03], [-8.71, -0.68, 35.7], [-6.74, -1.28, 35.49], [-7.04, 4.42, 35.19], [-5.07, 3.82, 34.98], [-7.98, 3.83, 34.65], [-6.13, 6.08, 34.32], [-4.15, 5.48, 34.11], [-9.22, -0.07, 33.81], [-7.25, -0.66, 33.6], [-0.62, 3.84, 33.27], [-3.54, 3.84, 32.94], [-6.33, 1.0, 32.73], [-6.63, -2.3, 32.43], [-4.66, 6.1, 32.22], [-7.57, -2.89, 31.9], [-5.72, -0.64, 31.57], [-8.51, -3.48, 31.36], [-4.0, 4.54, 31.04], [-6.79, 1.66, 30.86], [-4.94, 3.93, 30.52], [-7.86, 3.91, 30.18], [-5.88, 3.33, 30.0], [-6.12, 0.01, 29.76], [-8.92, -2.74, 29.46], [-7.05, -0.57, 29.21], [-0.39, 3.95, 28.93], [-7.99, -1.11, 28.63], [-8.32, 4.73, 28.29], [-6.27, 4.43, 28.32], [-4.33, 6.69, 28.08], [-7.34, -2.59, 27.19], [-5.42, 6.18, 27.94], [-5.97, 3.63, 26.36], [-8.23, 0.3, 27.13], [-1.81, 4.32, 26.8], [-4.6, 5.07, 26.53], [-6.91, 1.64, 27.42], [-3.55, -0.49, 43.19], [-1.69, 7.96, 43.14], [-4.56, -1.03, 42.81], [-2.73, 1.07, 42.46], [-0.82, 0.66, 42.38], [-1.01, 6.5, 41.94], [-8.72, 1.46, 41.65], [-1.96, 5.89, 41.48], [-0.12, 8.18, 41.17], [-2.92, 5.28, 41.0], [-3.17, 2.1, 40.75], [-1.16, 1.47, 40.53], [-4.09, 1.49, 40.2], [-2.21, 3.73, 39.83], [-5.0, 0.88, 39.65], [-0.52, -0.08, 39.27], [-3.32, 6.02, 39.12], [-1.44, -0.69, 38.76], [-4.36, -0.71, 38.46], [-2.38, 7.69, 38.25], [-7.45, 2.14, 37.95], [-5.48, 1.54, 37.73], [-8.39, 1.55, 37.41], [-1.76, 6.05, 37.08], [-9.33, 0.96, 36.87], [-4.86, -0.09, 36.57], [-2.89, -0.69, 36.36], [-1.03, 1.56, 36.03], [-3.94, 1.57, 35.7], [-1.97, 0.97, 35.49], [-2.27, 6.66, 35.19], [-0.3, 6.07, 34.98], [-3.21, 6.08, 34.65], [-1.36, 8.33, 34.32], [-8.92, 3.24, 34.11], [-4.45, 2.18, 33.81], [-2.48, 1.59, 33.6], [-5.39, 1.59, 33.27], [-8.31, 1.59, 32.94], [-1.56, 3.25, 32.73], [-1.87, -0.05, 32.43], [-9.43, 3.85, 32.22], [-2.8, -0.64, 31.9], [-0.95, 1.61, 31.57], [-3.74, -1.23, 31.36], [-8.75, 2.29, 31.06], [-2.07, 3.9, 30.85], [-0.16, 6.17, 30.58], [-3.06, 6.22, 30.21], [-1.1, 5.55, 30.08], [-1.45, 2.33, 29.62], [-4.09, -0.37, 29.49], [-2.41, 1.84, 29.01], [-5.41, 1.66, 28.8], [-3.35, 1.32, 28.4], [-3.2, 7.19, 28.26], [-1.41, 6.36, 28.24], [-9.07, 4.23, 27.48], [-2.32, -0.17, 27.37], [-0.31, 8.24, 26.64], [-0.72, 4.78, 27.13], [-3.98, 2.22, 26.38], [-6.49, 2.61, 26.84], [-0.26, 6.45, 25.85], [-2.9, 3.92, 26.41]], "largest_force_eV_per_A": 0.033}, "notes_on_the_results": {"warnings": ["The joined cell has rearranged, moving an atom of N in Li₂CN₂ by 1.8 Å, and another search could end elsewhere."]}, "run_times": ["structure search with the learned potential PET-MAD and D3 (274 atoms): 1,033 s on 16 vCPUs (AMD EPYC).", "r²SCAN+rVV10 potentials and edges of a bulk crystal in our DFT code, 2 runs (2 to 5 atoms): 3 to 6 s each on 16 vCPUs (AMD EPYC).", "HSE06 band edges of a bulk crystal in our DFT code, 2 runs (2 to 5 atoms): 4 to 5 s each on 16 vCPUs (AMD EPYC).", "r²SCAN+rVV10 relaxation of a slab in our DFT code, 3 runs (130 to 274 atoms): 70 to 928 s each on 16 vCPUs (AMD EPYC, Intel Xeon).", "r²SCAN+rVV10 single point of a slab in our DFT code, 3 runs (130 to 274 atoms): 24 to 207 s each on 16 vCPUs (AMD EPYC)."]}